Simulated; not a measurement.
{"material": "Im-3m Na(110) on I-42m Cu₂ZnGeS₄(110)", "family": "metals on semiconductors and insulators", "design": {"substrate": "Cu2ZnGeS4", "film": "Na", "fit": 1}, "method": "One abrupt interface between two stoichiometric slabs in vacuum, at 0 K, with the film strained to the substrate. Indices are on the axes of each space group's standard setting. Each crystal was relaxed beforehand in r²SCAN+rVV10 in VASP. The learned potential PET-MAD ranked its faces and endings, and with D3 chose the arrangement, and but for magnetic metals and some other magnets set the film's thinning and inner displacements and each slab's far face, which DFT holds as they are. r²SCAN+rVV10 in our DFT code (PAW, 480 eV, dipole correction) relaxed up to 6 Å on each side of the interface, and the same atoms of each slab alone, for up to three pairs of endings. The values are those of the pair with the highest work of separation less the cost of its two cuts, which is the potential's less what the bare slabs gain in DFT. Band edges are those of the unstrained bulk crystals in HSE06, plus any spin–orbit shift from r²SCAN in VASP, lined up by the atoms' potentials in each slab's middle, and followed to the interface along any field there.", "check_against_measurements": {"summary": "The barriers were compared with published measurements on 249 pairs, whatever face was measured and with a pair's two barriers related by its measured gap, and were 0.45 eV off for electrons and 0.53 for holes (root mean square), with the largest misses on wide gaps. Their differences between two substrates under one metal beat predicting none, though for electrons only narrowly without the gaps of over 5 eV, but those between two metals on one substrate didn't: they were 0.44 eV off against 0.38, though 70% of those measured at 0.2 eV or more had the right sign. The works were compared with those of 62 pairs, mostly from liquid drops on ceramics or glass and then raised by 28% (the median by which the solid metals' calculated surface energies exceed their liquids' measured surface tensions), and were 0.76 J/m² too high on average, most of all on nitrides, SiC and diamond, and their differences were worse than predicting none (1.04 against 0.54 J/m²). The dipole is unchecked. Where two metals' barriers were calculated to differ by 0.65 eV or more, the measured difference was typically a third of that, so a ranking of metals is the calculation's, and may not hold in real contacts. The 25 electron barriers that were calculated at 0.6 eV or less, with 1.5 eV or more for holes, were 0.5 eV too low on average. About a fifth of the library was added after this comparison: most of its magnets, ordered alloys and semimetals, every crystal of over 24 atoms, and those with Pr, Nd or a noble gas. Eleven electron barriers with those metals, seven of them Cr's, were then 0.77 eV off, or 0.43 without Cr on BN, which was 2.2 eV too low. Three more were stopped unfinished.", "properties": {"electron barrier": {"bar": "missed, with an error in a change of substrate of 0.63 eV, against a bar of 0.40 and 1.31 for predicting no change", "least_change_taken_as_resolved": "0.65 eV"}, "hole barrier": {"bar": "missed, with an error in a change of substrate of 0.80 eV, against a bar of 0.40 and 1.71 for predicting no change", "least_change_taken_as_resolved": "0.8 eV"}}, "failed": {"a barrier's change between two metals on one substrate": "an error of 0.44 eV, against a bar of 0.40 and 0.38 for predicting no change", "work of separation": "an error in a change of 1.04 J/m², against a bar of 0.45 and 0.54 for predicting no change"}}, "known_limit": "Against measurements of liquid metals on crystals with a gap, this method's works of separation did worse than predicting no change. They are those of ideal, clean faces, and can be many times the measured ones, above all on diamond, SiC and nitrides. Our DFT code often warns that a k-mesh, which is shifted off Γ, lacks the crystal's symmetry. For 107 bulk crystals with that warning, the HSE06 gaps were within 0.1 eV of VASP's. Its effect on the slabs is untested.", "warnings": ["Nothing tests how far the two crystals would react in time, or whether this interface could be grown. Other faces, endings or oxygen contents can give very different values."], "caution": "Some of these results are doubtful; see the notes after them.", "substrate": {"formula": "Cu2ZnGeS4", "space_group": "I-42m", "lattice_lengths_A": [5.262, 5.262, 10.58], "face": "(110)", "cells_in_the_ending": 1, "outer_planes_before_relaxing": "CuS, ZnGeS₂ at 1.9 Å (the cut goes through a plane of Cu₂S₂, and leaves it partly filled, with CuS)", "on_the_relaxed_bare_face": "each element's outermost atom lies at a depth of 0.0 Å for S, 0.7 Å for Cu, 1.9 Å for Ge and 2.5 Å for Zn", "hse06_gap_eV": 1.66, "r2scan_rvv10_gap_without_spin_orbit_coupling_eV": 0.8, "spin_orbit_coupling_included": true, "bare_ionisation_energy_eV": 6.16, "bare_electron_affinity_eV": 4.49}, "film": {"formula": "Na", "space_group": "Im-3m", "lattice_lengths_A": [4.183, 4.183, 4.183], "face": "(110)", "cells_in_the_ending": 1, "outer_planes_before_relaxing": "Na, Na at 3.0 Å", "note": "The lattice lengths are the unstrained crystal's, and the bare levels the strained film's.", "bare_work_function_eV": 2.84}, "fit": "6 cells of Na(110) on 2 of Cu₂ZnGeS₄(110), with [1-1-1] along [1-10], in 78.7 Å² and 120 atoms; the film is strained by +3.2% and +2.7% in the plane and −2.3% along its normal", "values": {"electron_barrier_eV": 0.42, "hole_barrier_eV": 1.24, "work_of_separation_J_per_m2": 1.69, "shortest_distance_across_A": 2.69, "interface_dipole_eV": -2.07}, "standard_errors": {}, "definitions": {"electron_barrier_eV": "The substrate's conduction edge less the Fermi level.", "hole_barrier_eV": "The Fermi level less the substrate's valence edge.", "work_of_separation_J_per_m2": "The energy to part the interface into two relaxed slabs, with the film still strained.", "shortest_distance_across_A": "The shortest distance between an atom of the substrate and one of the film.", "interface_dipole_eV": "How far joining raises the film's levels against the substrate's, from where a common vacuum level puts them."}, "search": ["the learned potential PET-MAD, with D3's dispersion, relaxed 32 placings, and has a work of separation of 1.16 J/m² for this one", "Cu₂ZnGeS₄ ends, before relaxing and in one cell of its face, in CuS, ZnGeS₂ at 1.9 Å (the cut goes through a plane of Cu₂S₂, and leaves it partly filled, with CuS)"], "other_endings": [], "bonding": "shortest distance across 2.69 Å (Na–Cu, the film's atom first); contacts within 1.17 times their covalent radii and 0.7 Å of both atoms' shortest: Na–Cu 11.4 per nm² at 2.69–3.38 Å, Na–S 25.4 per nm² at 2.70–3.02 Å, Na–Ge 5.1 per nm² at 2.89–3.32 Å, Na–Zn 3.8 per nm² at 3.12–3.29 Å", "structure": {"cell_A": [[4.282, 6.087, 0.0], [-8.654, 6.087, 0.0], [0.0, 0.0, 46.08]], "symbols": "Cu S Zn Ge S S S Cu Cu S Zn Ge S S S Cu Cu S Zn Ge S S S Cu Cu S Zn Ge S S S Cu Cu S Zn Ge S S S Cu Cu S Zn Ge S S S Cu Cu S Zn Ge S S S Cu Cu S Zn Ge S S S Cu Cu S Zn Ge S S S Cu Cu S Zn Ge S S S Cu Cu S Zn Ge S S S Cu Cu S Zn Ge S S S Cu Na Na Na Na Na Na Na Na Na Na Na Na Na Na Na Na Na Na Na Na Na Na Na Na", "substrate_atoms": 96, "positions_from_the_learned_potential_A": [[-0.78, 3.65, 7.75], [-1.23, 5.56, 7.01], [1.93, 3.35, 9.51], [-2.18, 6.0, 8.91], [2.1, 5.49, 8.85], [-0.02, 2.22, 9.1], [-1.11, 5.36, 10.83], [1.1, 5.99, 10.82], [-1.1, 3.1, 10.93], [-5.4, 8.33, 11.0], [-2.19, 6.09, 12.77], [-6.51, 9.13, 12.77], [0.0, 2.34, 12.77], [2.08, 5.29, 12.77], [-5.41, 8.36, 14.58], [-1.09, 3.04, 14.63], [1.05, 6.09, 14.63], [-1.09, 5.31, 14.69], [-6.51, 9.13, 16.49], [-2.19, 6.09, 16.49], [2.14, 5.39, 16.49], [-0.06, 2.25, 16.49], [-1.09, 5.31, 18.3], [1.05, 6.09, 18.35], [-1.09, 3.04, 18.35], [-5.41, 8.36, 18.41], [-2.19, 6.09, 20.21], [-6.51, 9.13, 20.21], [0.0, 2.34, 20.21], [2.08, 5.29, 20.21], [-5.41, 8.36, 22.02], [-1.09, 3.04, 22.07], [1.05, 6.09, 22.07], [-1.09, 5.31, 22.13], [2.13, 3.05, 23.92], [-2.22, 6.11, 23.84], [2.14, 5.39, 23.96], [-0.07, 2.25, 23.94], [-1.15, 5.4, 25.72], [1.04, 6.14, 25.82], [-1.14, 3.09, 25.74], [-5.5, 8.37, 25.94], [-8.29, 5.85, 27.87], [2.0, 2.98, 27.75], [-0.12, 2.35, 27.65], [2.26, 5.25, 27.57], [-5.99, 8.5, 29.86], [-7.0, 6.53, 29.68], [-2.96, 9.74, 7.75], [-7.7, 5.56, 7.01], [-4.54, 3.35, 9.51], [-4.36, 12.09, 8.91], [-4.36, 5.49, 8.85], [-2.21, 8.31, 9.1], [-7.57, 5.36, 10.83], [-5.37, 5.99, 10.82], [-3.29, 9.19, 10.93], [1.07, 8.33, 11.0], [-8.65, 6.09, 12.77], [-4.33, 3.04, 12.77], [-2.18, 8.43, 12.77], [-4.39, 5.29, 12.77], [-3.23, 2.27, 14.58], [-3.28, 9.13, 14.63], [-5.42, 6.09, 14.63], [-7.55, 5.31, 14.69], [-0.05, 9.13, 16.49], [-8.65, 6.09, 16.49], [-4.32, 5.39, 16.49], [-2.25, 8.34, 16.49], [-7.55, 5.31, 18.3], [-5.42, 6.09, 18.35], [-3.28, 9.13, 18.35], [-3.23, 2.27, 18.41], [-8.65, 6.09, 20.21], [-0.05, 9.13, 20.21], [-2.18, 8.43, 20.21], [-4.39, 5.29, 20.21], [-3.23, 2.27, 22.02], [-3.28, 9.13, 22.07], [-5.42, 6.09, 22.07], [-7.55, 5.31, 22.13], [-0.08, 9.15, 23.88], [-4.35, 12.15, 23.95], [-4.35, 5.4, 23.97], [-2.29, 8.36, 23.97], [-7.47, 5.27, 25.73], [-5.3, 6.11, 25.92], [-3.32, 9.04, 25.89], [-3.27, 2.32, 25.84], [-2.82, 6.63, 26.74], [-0.1, 9.12, 27.67], [-2.31, 8.53, 27.94], [-4.4, 5.35, 27.92], [-3.35, 2.51, 29.69], [1.4, 6.67, 28.87], [2.55, 7.09, 39.07], [-2.46, 3.03, 36.18], [2.48, 7.09, 33.42], [-1.6, 4.48, 28.44], [-6.79, 6.08, 39.07], [1.14, 2.02, 36.18], [-6.85, 6.18, 32.89], [-0.38, 2.29, 30.41], [-3.19, 5.06, 39.07], [-3.92, 7.09, 36.18], [-3.07, 4.92, 33.07], [-3.7, 7.09, 30.04], [0.41, 4.05, 39.07], [-0.32, 6.08, 36.18], [0.56, 3.94, 33.47], [-0.24, 6.34, 31.13], [-4.64, 9.12, 39.07], [3.28, 5.06, 36.18], [-4.62, 9.03, 33.22], [3.42, 4.96, 30.39], [-1.05, 8.11, 39.07], [-1.78, 10.13, 36.18], [-1.23, 8.25, 33.53], [-1.67, 10.07, 30.21]], "relaxed_positions_A": [[-0.78, 3.65, 7.75], [-1.23, 5.56, 7.01], [1.93, 3.35, 9.51], [-2.18, 6.0, 8.91], [2.1, 5.49, 8.85], [-0.02, 2.22, 9.1], [-1.11, 5.36, 10.83], [1.1, 5.99, 10.82], [-1.1, 3.1, 10.93], [-5.4, 8.33, 11.0], [-2.19, 6.09, 12.77], [-6.51, 9.13, 12.77], [0.0, 2.34, 12.77], [2.08, 5.29, 12.77], [-5.41, 8.36, 14.58], [-1.09, 3.04, 14.63], [1.05, 6.09, 14.63], [-1.09, 5.31, 14.69], [-6.51, 9.13, 16.49], [-2.19, 6.09, 16.49], [2.14, 5.39, 16.49], [-0.06, 2.25, 16.49], [-1.09, 5.31, 18.3], [1.05, 6.09, 18.35], [-1.09, 3.04, 18.35], [-5.41, 8.36, 18.41], [-2.19, 6.09, 20.21], [-6.51, 9.13, 20.21], [0.0, 2.34, 20.21], [2.08, 5.29, 20.21], [-5.41, 8.36, 22.02], [-1.09, 3.04, 22.07], [1.05, 6.09, 22.07], [-1.09, 5.31, 22.13], [2.14, 3.01, 23.95], [-2.2, 6.12, 23.87], [2.16, 5.35, 23.95], [-0.07, 2.23, 23.96], [-1.11, 5.32, 25.68], [1.06, 6.1, 25.81], [-1.11, 3.01, 25.83], [-5.49, 8.39, 25.9], [-8.45, 6.21, 28.02], [2.25, 3.03, 27.92], [-0.04, 2.57, 27.77], [2.15, 5.5, 27.73], [-6.34, 8.06, 31.51], [-7.31, 6.61, 30.1], [-2.96, 9.74, 7.75], [-7.7, 5.56, 7.01], [-4.54, 3.35, 9.51], [-4.36, 12.09, 8.91], [-4.36, 5.49, 8.85], [-2.21, 8.31, 9.1], [-7.57, 5.36, 10.83], [-5.37, 5.99, 10.82], [-3.29, 9.19, 10.93], [1.07, 8.33, 11.0], [-8.65, 6.09, 12.77], [-4.33, 3.04, 12.77], [-2.18, 8.43, 12.77], [-4.39, 5.29, 12.77], [-3.23, 2.27, 14.58], [-3.28, 9.13, 14.63], [-5.42, 6.09, 14.63], [-7.55, 5.31, 14.69], [-0.05, 9.13, 16.49], [-8.65, 6.09, 16.49], [-4.32, 5.39, 16.49], [-2.25, 8.34, 16.49], [-7.55, 5.31, 18.3], [-5.42, 6.09, 18.35], [-3.28, 9.13, 18.35], [-3.23, 2.27, 18.41], [-8.65, 6.09, 20.21], [-0.05, 9.13, 20.21], [-2.18, 8.43, 20.21], [-4.39, 5.29, 20.21], [-3.23, 2.27, 22.02], [-3.28, 9.13, 22.07], [-5.42, 6.09, 22.07], [-7.55, 5.31, 22.13], [-0.14, 9.21, 23.83], [-4.34, 12.14, 24.01], [-4.35, 5.45, 23.98], [-2.31, 8.38, 23.98], [-7.54, 5.35, 25.88], [-5.33, 6.1, 25.99], [-3.33, 9.13, 25.91], [-3.25, 2.27, 25.61], [-2.79, 6.27, 26.89], [0.16, 8.55, 27.66], [-2.23, 8.28, 27.8], [-4.41, 5.01, 27.85], [-2.68, 2.03, 31.14], [1.63, 7.1, 29.17], [3.03, 6.72, 38.99], [-1.98, 2.67, 36.1], [2.94, 6.87, 33.24], [-2.14, 4.02, 29.06], [-6.31, 5.71, 38.99], [1.61, 1.65, 36.1], [-6.46, 5.75, 33.08], [-0.11, 2.73, 30.57], [-2.71, 4.7, 38.99], [-3.44, 6.72, 36.1], [-2.58, 4.57, 32.74], [-4.48, 7.33, 29.51], [0.89, 3.68, 38.99], [0.16, 5.71, 36.1], [1.22, 3.65, 33.47], [-0.87, 6.95, 30.38], [-4.17, 8.75, 38.99], [3.75, 4.69, 36.1], [-4.04, 8.54, 33.06], [3.15, 4.65, 30.37], [-0.57, 7.74, 38.99], [-1.3, 9.77, 36.1], [-0.41, 7.94, 33.31], [-1.99, 10.22, 29.72]], "largest_force_eV_per_A": 0.047}, "notes_on_the_results": {"warnings": ["Cu₂ZnGeS₄'s bare levels, and so the dipole, are those of its partly filled plane, and may be far from a real surface's. So may the line-up, where the crystals hardly bond.", "The joined cell has rearranged, moving an atom of S in Cu₂ZnGeS₄ by 2.3 Å and an atom of Na in Na by 2.0 Å, and another search could end elsewhere.", "The crystals have begun to react or mix, and the values include that. These atoms have lost at least half of their shortest bonds to their own crystal, and are bonded to the other: 2 S of Cu₂ZnGeS₄ (from Ge to Na) and 1 Cu of Cu₂ZnGeS₄ (from S to Na).", "In the joined cell, through much of the slab of Na, some distances between neighbours have changed by about 0.3 Å beyond any strain, so it may no longer have the structure that is named."]}, "run_times": ["structure search with the learned potential PET-MAD and D3 (120 atoms): 251 s on 16 vCPUs (Intel Xeon).", "r²SCAN+rVV10 potentials and edges of a bulk crystal in our DFT code (8 atoms): 7 s on 16 vCPUs (AMD EPYC).", "HSE06 band edges of a bulk crystal in our DFT code (8 atoms): 18 s on 16 vCPUs (AMD EPYC).", "r²SCAN+rVV10 relaxation of a slab in our DFT code, 3 runs (24 to 120 atoms): 15 to 607 s each on 16 vCPUs (AMD EPYC, Intel Xeon).", "r²SCAN+rVV10 single point of a slab in our DFT code, 3 runs (24 to 120 atoms): 10 to 232 s each on 16 vCPUs (AMD EPYC)."]}